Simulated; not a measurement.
{"property": "nucleation of a metal on a surface: a small cluster, flat against heaped", "metal": "Co", "atoms": 4, "substrate": "Si(111), with one CH₃ on each top Si atom", "series": ["Co clusters on Si(111), with one CH₃ on each top Si atom, by the number of atoms", "Clusters of 4 atoms on Si(111), with one CH₃ on each top Si atom, by the metal", "Clusters of 4 Co atoms, by the substrate"], "slab": "The slab was cut from the bulk crystal, with 3 bilayers and an H-capped back. The lowest bilayer and its H are held. Its cell has 99 atoms. A cluster on top may be only metastable, and bindings can't be compared between metals here.", "method": "Plane-wave PAW DFT, with a dipole correction, a 2×2 k-mesh and 0.03 eV of Gaussian smearing, from which the energies are extrapolated to none. r²SCAN+rVV10 (cutoff 510 eV) chose the structures. PBEsol (510 eV) and rev-vdW-DF2 (510 eV) relaxed those again wherever they give a value, with no wider search. All are on r²SCAN+rVV10's lattice. HSE06+D3(BJ) (510 eV) gives single points on r²SCAN+rVV10's structures. In the DFT code each final energy had a search for lower electronic states with collinear spins, which doesn't try every magnetic order. There is no spin–orbit, zero-point or thermal term, and no vibrations were calculated. The free atom is in each method's lowest state, which needn't be the real atom's.", "search": "The learned potentials PET-MAD-S v1.6.0 and PET-OMat-S v1.0.0 (with D3) and a third one relaxed 538 random, grown and altered starts, some of them as deep as the lone adatom, and any that split or came within 4.3 Å of its periodic image was dropped. r²SCAN+rVV10 at 450 eV on a 1×1 k-mesh shifted off Γ began to relax 25 of their low structures, and went on with 10, of which 7 had the full settings. A potential also chose some of the relaxations' steps, but every structure here ends on DFT's own forces (at most 0.06 eV/Å, or 0.08 in the other relaxed methods). PBEsol's values for the flat cluster of 2 are from another structure, which another search had chosen, and which is 0.07 eV lower in that method. The lone adatom was relaxed from a structure that another search had found. The heaped cluster was relaxed from a structure that another search had found.", "definitions": "A cluster is heaped if an atom sits on top of others, or stands over 1.2 Å above one and clearly further from the slab, so an upright one counts. Any other is called flat, and can be tilted, puckered or even three-dimensional. Either may be a saddle. One under which a bond of the slab has parted counts apart, as reacted. Reactions, alloying and defects weren't searched for. But for their difference, the energies are of the lower of flat and heaped, and a positive binding is a gain.", "known_errors": "This method missed our own marks against measurements. In r²SCAN+rVV10, dimers' binding on metals had a median error of 47% (0.09 eV; always guessing the measured median gives 34%), too strong in 6 of 14, with the right sign in 10 of 11 changes over 0.1 eV. Lone atoms' binding, nearly all on metals, had a median error of 26% (0.53 eV; always guessing the measured median gives 15%), too strong in 21 of 26, with the right sign in 48 of 62 changes over 0.1 eV. Whether the flat cluster of six is the lower gave the observed wetting in 50 of 59 pairs, and wrongly said 'wets' in 9 and 'does not wet' in 0, while guessing that metals alone are wetted gets 50. No nitride, silica or passivated face was among these. A search of twice the effort from another seed, on 25 random pairs of this sort, ended over 0.1 eV lower for 8 of 129 structures and as much higher for 1 (by at most 1.2 eV, or 11% of that one's binding against free atoms). It found 6 forms that the first hadn't, and missed 3. With a denser mesh (and a metal one layer thicker) or a wider sheet, the binding per atom of 12 clusters of four against free atoms moved by at most 0.09 eV (2%). Heaped less flat moved by at most 0.11 eV (10% of its mean size), but for one case whose new search missed the lowest heap, by 2.0 eV.", "doubts": ["Some of these results are doubtful; see the notes after them."], "note": "Its flat form's atoms differ in height by 1.8 Å, so that form isn't a level layer.", "energies_eV": {"heaped less flat, for the whole cluster (positive if flat is lower)": {"r²SCAN+rVV10": 0.11, "HSE06+D3(BJ)": -0.2}, "binding per atom, against lone adatoms": {"r²SCAN+rVV10": 0.54, "PBEsol": 0.69, "rev-vdW-DF2": 0.7, "HSE06+D3(BJ)": 0.32}, "binding of the last atom, against a lone adatom": {"r²SCAN+rVV10": 1.03, "PBEsol": 1.33, "rev-vdW-DF2": 1.17}, "energy per atom over the bulk metal": {"r²SCAN+rVV10": 1.08, "PBEsol": 0.49, "rev-vdW-DF2": 0.85}, "binding per atom, against free atoms": {"r²SCAN+rVV10": 3.81, "PBEsol": 5.33, "rev-vdW-DF2": 4.32, "HSE06+D3(BJ)": 2.6}, "binding against two clusters, of 2 and 2 atoms": {"r²SCAN+rVV10": 1.42, "PBEsol": 1.84, "rev-vdW-DF2": 1.84, "HSE06+D3(BJ)": 1.05}}, "agreement_on_the_sign": {"heaped less flat, for the whole cluster (positive if flat is lower)": "the methods disagree", "binding per atom, against lone adatoms": "all 4 methods agree"}, "changes_of_form": ["In PBEsol the heaped cluster became flat.", "In rev-vdW-DF2 the heaped cluster became flat.", "The methods' values for the flat cluster are of unlike magnetic states, whose atoms' moments sum to 3.1 μB in r²SCAN+rVV10, 0.1 μB in PBEsol, 0.0 μB in rev-vdW-DF2 and 4.5 μB in HSE06+D3(BJ)."], "reacted_over_the_lowest_intact_in_r²SCAN+rVV10_eV": 0.82, "structures_in_r²SCAN+rVV10": {"surface_cell_ang": [[11.53, 0.0], [-5.77, 9.99]], "flat": {"shape": "three-dimensional", "raised_atoms": 0, "distances_between_neighbours_ang": [2.62, 2.66, 2.78], "each_atom's_nearest_in_the_slab_ang": ["Si 2.25, Si 2.33, Si 2.35, Si 2.38, Si 2.39, Si 2.40", "Si 2.30, Si 2.31, Si 2.41, Si 2.43, Si 2.47, Si 2.55", "Si 2.27, Si 2.32, Si 2.33, Si 2.34, Si 2.42, Si 2.45", "Si 2.24, Si 2.34, Si 2.34, Si 2.38, Si 2.39, Si 2.40"], "heights_over_the_clean_slab's_highest_atom_but_H_ang": [-3.03, -4.13, -2.85, -4.67], "largest_move_of_a_slab_atom_but_H_ang": 0.58, "bader_charge_e": -1.01, "atoms'_Hirshfeld_moments_muB": [0.7, 1.0, 0.7, 0.7], "moment_of_the_cell_muB": 3.5, "work_function_eV": 3.37, "binding_within_the_cluster_lifted_off_and_frozen_eV": 4.32, "binding_of_that_frozen_cluster_to_the_slab_eV": 10.92, "distance_to_its_periodic_image_ang": 7.8, "atoms_from_its_middle_ang": ["Co -1.08 1.87 0.64", "Co -1.62 -0.49 -0.46", "Co 0.69 -1.36 0.82", "Co 2.01 -0.02 -1.00"], "nearest_slab_atoms_ang": ["Si 0.07 1.06 -1.29", "Si 0.93 0.89 0.92", "Si -1.53 -2.56 -1.46", "Si -1.09 -0.16 1.77", "Si 2.60 -2.65 1.09", "Si -1.36 -2.47 0.88", "Si 2.19 2.00 -2.16", "Si 2.28 -2.34 -1.21", "Si 0.58 3.05 1.81", "Si 0.28 -1.20 -2.11", "Si -1.39 4.21 0.93", "Si 4.19 0.93 -1.32", "Si -3.23 0.83 0.86", "Si 2.62 -0.42 1.94", "Si 0.57 -3.59 1.82", "Si -3.47 0.96 -1.44", "Si -3.43 -1.30 -2.16", "Si -3.27 3.07 1.71", "Si 4.20 -1.27 -2.13", "Si -1.68 2.26 -2.20", "Si 4.41 0.82 1.03", "Si -1.57 4.45 -1.39"]}, "heaped": {"shape": "three-dimensional", "raised_atoms": 1, "distances_between_neighbours_ang": [2.63, 2.75, 2.76], "each_atom's_nearest_in_the_slab_ang": ["Si 2.23, Si 2.23, Si 2.26, Si 2.36, Si 2.38, Si 2.39", "Si 2.34, Si 2.40, Si 2.40, Si 2.49, Si 2.51, Si 2.51", "Si 2.27, Si 2.39, Si 2.40, Si 2.52, Si 2.52, Si 2.53", "Si 2.27, Si 2.38, Si 2.40, Si 2.52, Si 2.52, Si 2.52"], "heights_over_the_clean_slab's_highest_atom_but_H_ang": [-5.08, -3.14, -4.49, -4.49], "largest_move_of_a_slab_atom_but_H_ang": 0.35, "bader_charge_e": -0.71, "atoms'_Hirshfeld_moments_muB": [0.3, 1.1, 1.1, 1.1], "moment_of_the_cell_muB": 4.0, "highest_filled_and_lowest_empty_level_on_the_mesh_from_the_vacuum_eV": [-3.3, -3.1], "binding_within_the_cluster_lifted_off_and_frozen_eV": 4.12, "binding_of_that_frozen_cluster_to_the_slab_eV": 11.01, "distance_to_its_periodic_image_ang": 7.8, "atoms_from_its_middle_ang": ["Co 0.01 -2.11 -0.78", "Co 0.00 -0.34 1.16", "Co -1.81 1.22 -0.19", "Co 1.81 1.23 -0.19"], "nearest_slab_atoms_ang": ["Si 2.00 -1.14 -0.54", "Si -1.99 -1.15 -0.53", "Si 0.00 0.04 -1.48", "Si 0.00 2.35 -0.95", "Si 0.00 1.99 1.38", "Si 0.00 -4.47 -0.70", "Si 1.91 -3.33 -1.54", "Si 3.93 2.16 -0.78", "Si -3.93 2.16 -0.77", "Si -1.91 -3.32 -1.54", "Si 2.04 -1.45 1.75", "Si -2.05 -1.45 1.76", "Si -0.01 -2.45 2.48", "Si 1.92 0.79 2.31", "Si -1.92 0.80 2.32", "Si 2.01 3.34 -1.56", "Si -2.02 3.34 -1.56", "Si -3.85 -0.06 -1.52", "Si 3.86 -0.06 -1.52", "Si 3.83 2.00 1.56", "Si -3.84 2.01 1.57"]}, "reacted": {"shape": "planar", "distances_between_neighbours_ang": [2.5, 2.54, 2.6, 2.62], "each_atom's_nearest_in_the_slab_ang": ["Si 2.27, Si 2.30, Si 2.34, Si 2.36, Si 2.36, Si 2.37", "Si 2.23, Si 2.31, Si 2.36, Si 2.37, Si 2.38, Si 2.43", "Si 2.14, Si 2.18, Si 2.18, Si 2.19", "H 1.75, Si 2.15, Si 2.17, Si 2.19, Si 2.21, C 2.25"], "heights_over_the_clean_slab's_highest_atom_but_H_ang": [-2.06, -1.75, -2.34, -1.21], "slab_bonds_parted": {"Si–Si": 4}, "largest_move_of_a_slab_atom_but_H_ang": 1.56, "atoms'_Hirshfeld_moments_muB": [0.5, -0.7, 0.1, 0.0], "moment_of_the_cell_muB": 0.0, "highest_filled_and_lowest_empty_level_on_the_mesh_from_the_vacuum_eV": [-3.72, -3.25], "distance_to_its_periodic_image_ang": 7.8, "atoms_from_its_middle_ang": ["Co -0.92 -1.64 -0.22", "Co 0.95 1.64 0.09", "Co 1.41 -0.79 -0.50", "Co -1.44 0.79 0.63"], "nearest_slab_atoms_ang": ["H -2.27 0.76 2.17", "Si 0.30 -0.30 1.27", "Si -0.34 0.34 -1.18", "Si 2.98 0.68 -0.84", "Si 0.97 -2.89 -0.90", "Si -2.98 -0.68 0.13", "Si -0.90 2.93 0.61", "C -3.00 -0.13 1.97", "Si -0.94 -3.98 0.05", "Si -2.83 -2.87 -0.83", "Si 0.97 3.86 -0.74", "Si 2.98 2.89 0.03", "H 2.29 2.00 2.27", "H -2.67 -0.90 2.66", "C 2.98 2.79 1.93", "H -3.95 0.29 2.29", "H -1.46 -3.21 2.37", "C -0.91 -4.06 1.96", "H -3.74 2.60 2.28", "H 2.11 -2.83 2.09", "Si 2.98 0.55 -3.20"]}}, "states_in_HSE06+D3(BJ)": {"flat": {"moment_of_the_cell_muB": 4.0, "highest_filled_and_lowest_empty_level_on_the_mesh_from_the_vacuum_eV": [-3.45, -2.73]}, "heaped": {"moment_of_the_cell_muB": 4.0, "highest_filled_and_lowest_empty_level_on_the_mesh_from_the_vacuum_eV": [-3.46, -2.72]}, "clean slab": {"band_edges_from_the_vacuum_on_a_3x3_mesh_through_Gamma_eV": [-4.23, -2.56]}, "D3's_part_of_heaped_less_flat_which_can_jump_with_coordination_eV": -0.06}, "lone_adatom": {"binding_against_the_free_atom_eV": {"r²SCAN+rVV10": 3.27, "PBEsol": 4.64, "rev-vdW-DF2": 3.62, "HSE06+D3(BJ)": 2.28}, "in_r²SCAN+rVV10": {"each_atom's_nearest_in_the_slab_ang": ["Si 2.32, Si 2.35, Si 2.40, Si 2.50, Si 2.56, Si 2.64"], "heights_over_the_clean_slab's_highest_atom_but_H_ang": [-4.41], "largest_move_of_a_slab_atom_but_H_ang": 0.08, "bader_charge_e": 0.06, "atoms'_Hirshfeld_moments_muB": [1.0], "moment_of_the_cell_muB": 1.0, "highest_filled_and_lowest_empty_level_on_the_mesh_from_the_vacuum_eV": [-3.24, -2.94]}}, "free_atom's_unpaired_electrons": {"r²SCAN+rVV10": 3.0, "PBEsol": 3.0, "rev-vdW-DF2": 3.0, "HSE06+D3(BJ)": 3.0}, "bulk_metal_cohesive_energy_eV": {"r²SCAN+rVV10": 4.89, "PBEsol": 5.82, "rev-vdW-DF2": 5.17}, "fcc_Co_over_the_hcp_that_is_the_reference_eV": {"r²SCAN+rVV10": -0.04, "PBEsol": 0.02, "rev-vdW-DF2": 0.02}, "clean_slab_in_r²SCAN+rVV10": {"band_edges_from_the_vacuum_on_a_3x3_mesh_through_Gamma_eV": [-3.96, -2.72]}, "other_runs": "Those of the lone adatom, the clean slab and the other references are in this pair's record of two atoms, and each smaller cluster's in its own.", "notes_on_the_results": {"doubts": ["The lone adatom lies 4.4 Å below the slab's highest atom but H, and so in the surface or a hollow of it.", "An atom of the flat cluster of 3 lies 4.5 Å below the slab's highest atom but H, and so in the surface or a hollow of it.", "An atom of the heaped cluster of 3 lies 1.9 Å below the slab's highest atom but H, and so in the surface or a hollow of it.", "Under the flat cluster, a slab atom over 4.5 Å away moved by 0.4 Å, so its energy may include a change of the surface itself.", "An atom of the flat cluster lies 4.7 Å below the slab's highest atom but H, and so in the surface or a hollow of it.", "An atom of the heaped cluster lies 5.1 Å below the slab's highest atom but H, and so in the surface or a hollow of it.", "The cluster that the energies use lies wholly beneath the slab's top layer, so they say nothing of how the metal binds to this surface or wets it."]}, "run_times": ["relaxations with a learned potential, and not DFT, 4 runs (103 atoms): 1 to 18 s each on one shared H100.", "search for a cluster's structures on the learned potential PET-MAD-S v1.6.0 (103 atoms): 916 s on 8 vCPUs (AMD EPYC).", "search for a cluster's structures on the learned potential PET-OMat-S v1.0.0 (103 atoms): 1,074 s on 8 vCPUs (AMD EPYC).", "r²SCAN+rVV10 points of a first look at a cluster (first steps chosen on PET-MAD-S v1.6.0, corrected to them), in the DFT code, 7 runs (103 atoms): 99 to 215 s each on 8 vCPUs (AMD EPYC, Intel Xeon).", "r²SCAN+rVV10 points of a first look at a cluster (first steps chosen on PET-OMat-S v1.0.0, corrected to them), in the DFT code, 7 runs (103 atoms): 79 to 207 s each on 8 vCPUs (AMD EPYC).", "r²SCAN+rVV10 points of a first look at a cluster, in the DFT code, 2 runs (103 atoms): 158 to 209 s each on 8 vCPUs (AMD EPYC).", "r²SCAN+rVV10 points that relax a cluster (first steps chosen on PET-OMat-S v1.0.0, corrected to them), in the DFT code, 7 runs (103 atoms): 40 to 307 s each on 8 vCPUs (AMD EPYC, Intel Xeon).", "r²SCAN+rVV10 points that relax a cluster, with the search for lower states (first steps chosen on PET-OMat-S v1.0.0, corrected to them), in the DFT code, 7 runs (103 atoms): 472 to 2,033 s each on 16 vCPUs (AMD EPYC, Intel Xeon).", "search for a cluster's structures at the lone adatom's depth, on the learned potential PET-MAD-S v1.6.0, 3 runs (103 atoms): 126 to 237 s each on 16 vCPUs (AMD EPYC).", "search for a cluster's structures at the lone adatom's depth, on the learned potential PET-OMat-S v1.0.0, 3 runs (103 atoms): 139 to 190 s each on 16 vCPUs (AMD EPYC).", "r²SCAN+rVV10 points that relax a cluster (first steps chosen on PET-MAD-S v1.6.0, corrected to them), in the DFT code (103 atoms): 62 s on 8 vCPUs (AMD EPYC).", "r²SCAN+rVV10 points of a first look at a cluster (first steps chosen on PET-MAD-S v1.6.0, corrected to them), in the DFT code, 5 runs (103 atoms): 21 to 44 s each on one H100.", "r²SCAN+rVV10 points of a first look at a cluster (first steps chosen on PET-OMat-S v1.0.0, corrected to them), in the DFT code, 4 runs (103 atoms): 18 to 26 s each on one H100.", "r²SCAN+rVV10 points that relax a cluster (first steps chosen on PET-MAD-S v1.6.0, corrected to them), in the DFT code (103 atoms): 27 s on one H100.", "r²SCAN+rVV10 points that relax a cluster (first steps chosen on PET-OMat-S v1.0.0, corrected to them), in the DFT code (103 atoms): 18 s on one H100.", "PBEsol points that relax a cluster, with the search for lower states (first steps chosen on PET-OMat-S v1.0.0, corrected to them), in the DFT code, 2 runs (103 atoms): 249 to 607 s each on 16 vCPUs (AMD EPYC).", "rev-vdW-DF2 points that relax a cluster, with the search for lower states (first steps chosen on PET-OMat-S v1.0.0, corrected to them), in the DFT code, 2 runs (103 atoms): 352 to 521 s each on 16 vCPUs (AMD EPYC, Intel Xeon).", "HSE06+D3(BJ) single point of a cluster on its slab, with the search for lower states, in the DFT code, 2 runs (103 atoms): 75 to 109 s each on one H100.", "r²SCAN+rVV10 single points of a cluster lifted off its slab, with the search for lower states, in the DFT code, 2 runs (4 atoms): 835 to 1,904 s each on 8 vCPUs (AMD EPYC, Intel Xeon).", "HSE06+D3(BJ) single point of a cluster on its slab, with the search for lower states, in the DFT code (103 atoms): 147 s on one H200.", "r²SCAN+rVV10 points that relax a cluster, with the search for lower states, in the DFT code (103 atoms): 67 s on one H100.", "PBEsol points that relax a cluster, with the search for lower states, in the DFT code (103 atoms): 78 s on one H100.", "rev-vdW-DF2 points that relax a cluster, with the search for lower states, in the DFT code, 2 runs (103 atoms): 50 to 55 s each on one H100.", "r²SCAN+rVV10 single points of a cluster lifted off its slab, with the search for lower states, in the DFT code (4 atoms): 45 s on one H100."]}